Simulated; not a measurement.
{"material": "Fd-3m La₂Zr₂O₇(110) on F-43m SiC(110)", "family": "junctions of semiconductors and insulators", "design": {"substrate": "SiC", "film": "La2Zr2O7", "fit": 1}, "method": "One abrupt interface between two stoichiometric slabs in vacuum, at 0 K, with the film strained to the substrate. Indices are on the axes of each space group's standard setting. Each crystal was relaxed beforehand in r²SCAN+rVV10 in VASP. The learned potential PET-MAD ranked its faces and endings, and with D3 chose the arrangement, and but for magnetic metals and some other magnets set the film's thinning and inner displacements and each slab's far face, which DFT holds as they are. r²SCAN+rVV10 in our DFT code (PAW, 480 eV, dipole correction) relaxed up to 6 Å on each side of the interface, and the same atoms of each slab alone, for up to three pairs of endings. The values are those of the pair with the highest work of separation less the cost of its two cuts, which is the potential's less what the bare slabs gain in DFT. Band edges are those of the unstrained bulk crystals in HSE06, plus any spin–orbit shift from r²SCAN in VASP, lined up by the atoms' potentials in each slab's middle, and followed to the interface along any field there.", "check_against_measurements": {"summary": "The valence offsets were compared with published measurements on 103 pairs, whatever face was measured, and the conduction offsets on 40, many of them derived from measured gaps. They were 0.91 and 0.93 eV off (root mean square). Half of the valence offsets were within 0.38 eV, but 19 missed by over 1 eV, and the worst by 3.9 eV. Sorted afterwards, those with a face that is said to be made neutral by a partly filled plane, or with a warning of a field, did no better than predicting no change, and those with a gap of over 6 eV were about 1.2 eV off. The work and the dipole are unchecked. About a fifth of the library was added after this comparison: most of its magnets, ordered alloys and semimetals, every crystal of over 24 atoms, and those with Pr, Nd or a noble gas.", "properties": {"valence offset": {"bar": "missed, with a mean error in a change of 0.92 eV, against a bar of 0.35 and 1.76 for predicting no change", "least_change_taken_as_resolved": "0.95 eV"}, "conduction offset": {"bar": "missed, with a mean error in a change of 0.70 eV, against a bar of 0.35 and 1.42 for predicting no change", "least_change_taken_as_resolved": "0.95 eV"}}}, "known_limit": "Our DFT code often warns that a k-mesh, which is shifted off Γ, lacks the crystal's symmetry. For 107 bulk crystals with that warning, the HSE06 gaps were within 0.1 eV of VASP's. Its effect on the slabs is untested.", "warnings": ["Nothing tests how far the two crystals would react in time, or whether this interface could be grown. Other faces, endings or oxygen contents can give very different values."], "caution": "Some of these results are doubtful; see the notes after them.", "substrate": {"formula": "SiC", "space_group": "F-43m", "lattice_lengths_A": [4.35, 4.35, 4.35], "face": "(110)", "cells_in_the_ending": 1, "outer_planes_before_relaxing": "SiC, SiC at 1.5 Å", "on_the_relaxed_bare_face": "each element's outermost atom lies at a depth of 0.0 Å for C and 0.2 Å for Si", "hse06_gap_eV": 2.22, "r2scan_rvv10_gap_without_spin_orbit_coupling_eV": 1.68, "spin_orbit_coupling_included": false, "bare_ionisation_energy_eV": 6.72, "bare_electron_affinity_eV": 4.49}, "film": {"formula": "La2Zr2O7", "space_group": "Fd-3m", "lattice_lengths_A": [10.784, 10.784, 10.784], "face": "(110)", "cells_in_the_ending": 1, "outer_planes_before_relaxing": "O₂, LaZr at 0.3 Å, O₂ at 0.7 Å, La₂Zr₂O₆ at 2.2 Å (the cut goes through a plane of O₄, and leaves it partly filled, with O₂)", "on_the_relaxed_bare_face": "each element's outermost atom lies at a depth of 0.0 Å for O, 0.2 Å for La and 0.3 Å for Zr", "note": "The lattice lengths are the unstrained crystal's, and the bare levels the strained film's.", "hse06_gap_eV": 5.55, "r2scan_rvv10_gap_without_spin_orbit_coupling_eV": 4.49, "spin_orbit_coupling_included": true, "bare_ionisation_energy_eV": 6.64, "bare_electron_affinity_eV": 1.1}, "fit": "1 cell of La₂Zr₂O₇(110) on 6 of SiC(110), with [1-10] along [1-1-1], in 80.3 Å² and 254 atoms; the film is strained by −1.2% and −1.2% in the plane and +1.1% along its normal", "values": {"valence_offset_eV": -1.39, "conduction_offset_eV": 1.93, "work_of_separation_J_per_m2": 1.4, "shortest_distance_across_A": 1.67, "interface_dipole_eV": -1.46, "alignment": "straddling (type I), with the lower conduction edge in SiC and the higher valence edge in SiC"}, "standard_errors": {}, "definitions": {"valence_offset_eV": "The film's valence edge less the substrate's.", "conduction_offset_eV": "The film's conduction edge less the substrate's.", "work_of_separation_J_per_m2": "The energy to part the interface into two relaxed slabs, with the film still strained.", "shortest_distance_across_A": "The shortest distance between an atom of the substrate and one of the film.", "interface_dipole_eV": "How far joining raises the film's levels against the substrate's, from where a common vacuum level puts them."}, "search": ["the learned potential PET-MAD, with D3's dispersion, relaxed 32 placings, and has a work of separation of 1.43 J/m² for this one", "SiC ends, before relaxing and in one cell of its face, in SiC, SiC at 1.5 Å", "La₂Zr₂O₇ ends, before relaxing and in one cell of its face, in O₂, LaZr at 0.3 Å, O₂ at 0.7 Å, La₂Zr₂O₆ at 2.2 Å (the cut goes through a plane of O₄, and leaves it partly filled, with O₂)"], "other_endings": [], "bonding": "shortest distance across 1.67 Å (O–Si, the film's atom first); contacts within 1.17 times their covalent radii and 0.7 Å of both atoms' shortest: O–Si 2.5 per nm² at 1.67–1.68 Å, Zr–C 1.2 per nm² at 2.33 Å, La–C 3.7 per nm² at 2.96–3.05 Å, La–Si 1.2 per nm² at 3.07 Å", "structure": {"cell_A": [[6.152, 4.35, 0.0], [-6.152, 8.701, 0.0], [0.0, 0.0, 51.84]], "symbols": "Si C Si C Si C Si C Si C Si C Si C Si C Si C Si C Si C Si C Si C Si C Si C Si C Si C Si C Si C Si C Si C Si C Si C Si C Si C Si C Si C Si C Si C Si C Si C Si C Si C Si C Si C Si C Si C Si C Si C Si C Si C Si C Si C Si C Si C Si C Si C Si C Si C Si C Si C Si C Si C Si C Si C Si C Si C Si C Si C Si C Si C Si C Si C Si C Si C Si C Si C Si C Si C Si C Si C Si C O O La Zr O O La La Zr Zr O O O O O O O O O O La La Zr Zr O O O O La La Zr Zr O O O O O O O O O O La La Zr Zr O O O O La La Zr Zr O O O O O O O O O O La La Zr Zr O O O O La La Zr Zr O O O O O O O O O O La La Zr Zr O O O O La La Zr Zr O O O O O O O O La Zr O O", "substrate_atoms": 144, "positions_from_the_learned_potential_A": [[-1.54, 6.3, 7.04], [-3.08, 5.48, 6.8], [-3.08, 4.35, 8.27], [-1.54, 7.64, 8.31], [-1.54, 6.52, 9.88], [-3.08, 5.43, 9.85], [-3.08, 4.35, 11.39], [-1.54, 7.62, 11.4], [-1.54, 6.53, 12.93], [-3.08, 5.44, 12.93], [3.08, 8.7, 14.47], [-1.54, 7.61, 14.47], [-1.54, 6.53, 16.01], [-3.08, 5.44, 16.01], [3.08, 8.7, 17.54], [-1.54, 7.61, 17.54], [-1.53, 6.52, 19.07], [-3.08, 5.45, 19.06], [3.08, 8.68, 20.55], [-1.54, 7.61, 20.61], [-1.52, 6.49, 22.13], [-3.09, 5.46, 22.09], [3.07, 8.42, 23.26], [-1.55, 7.58, 23.68], [-1.54, 10.65, 7.04], [-3.08, 9.83, 6.8], [-3.08, 8.7, 8.27], [4.61, 3.29, 8.31], [-1.54, 10.87, 9.88], [-3.08, 9.79, 9.85], [-3.08, 8.7, 11.39], [4.61, 3.27, 11.4], [-1.54, 10.88, 12.93], [-3.08, 9.79, 12.93], [-3.08, 8.7, 14.47], [-1.54, 11.96, 14.47], [-1.54, 10.88, 16.01], [-3.08, 9.79, 16.01], [-3.08, 8.7, 17.54], [-1.54, 11.96, 17.54], [-1.54, 10.9, 19.09], [-3.07, 9.8, 19.08], [-3.07, 8.71, 20.6], [4.62, 3.27, 20.64], [-1.56, 10.94, 22.25], [-3.06, 9.81, 22.17], [-3.09, 8.46, 23.4], [4.6, 3.34, 23.73], [1.53, 1.95, 7.04], [-0.0, 1.13, 6.8], [-0.0, 0.0, 8.27], [1.54, 3.29, 8.31], [1.54, 2.17, 9.88], [-0.0, 1.08, 9.85], [-0.0, 0.0, 11.39], [1.54, 3.27, 11.4], [1.54, 2.18, 12.93], [-0.0, 1.09, 12.93], [0.0, 13.05, 14.47], [1.54, 3.26, 14.47], [1.54, 2.18, 16.01], [0.0, 1.09, 16.01], [-0.0, 13.05, 17.54], [1.54, 3.26, 17.54], [1.54, 2.19, 19.1], [0.0, 1.09, 19.08], [-0.0, 0.02, 20.62], [1.55, 3.25, 20.65], [1.56, 2.2, 22.26], [0.02, 1.11, 22.21], [-0.0, 12.81, 23.48], [1.58, 3.23, 23.75], [1.53, 6.3, 7.04], [-0.0, 5.48, 6.8], [-0.0, 4.35, 8.27], [1.54, 7.64, 8.31], [1.54, 6.52, 9.88], [-0.0, 5.43, 9.85], [-0.0, 4.35, 11.39], [1.54, 7.62, 11.4], [1.54, 6.53, 12.93], [-0.0, 5.44, 12.93], [0.0, 4.35, 14.47], [1.54, 7.61, 14.47], [1.54, 6.53, 16.01], [0.0, 5.44, 16.01], [0.0, 4.35, 17.54], [1.54, 7.61, 17.54], [1.54, 6.51, 19.06], [-0.0, 5.43, 19.08], [0.0, 4.32, 20.61], [1.53, 7.61, 20.59], [1.53, 6.47, 22.11], [0.0, 5.42, 22.14], [0.1, 4.25, 23.65], [1.5, 7.64, 23.59], [1.53, 10.65, 7.04], [-0.0, 9.83, 6.8], [-0.0, 8.7, 8.27], [-4.62, 7.64, 8.31], [1.54, 10.87, 9.88], [-0.0, 9.79, 9.85], [-0.0, 8.7, 11.39], [-4.62, 7.62, 11.4], [1.54, 10.88, 12.93], [-0.0, 9.79, 12.93], [0.0, 8.7, 14.47], [-4.61, 7.61, 14.47], [1.54, 10.88, 16.01], [0.0, 9.79, 16.01], [-0.0, 8.7, 17.54], [-4.61, 7.61, 17.54], [-4.61, 6.54, 19.08], [-0.0, 9.81, 19.07], [-0.01, 8.71, 20.57], [-4.62, 7.62, 20.62], [1.53, 10.88, 22.18], [-0.02, 9.83, 22.15], [-0.06, 8.48, 23.34], [-4.59, 7.6, 23.71], [4.61, 6.3, 7.04], [3.07, 5.48, 6.8], [3.08, 4.35, 8.27], [-1.54, 3.29, 8.31], [4.61, 6.52, 9.88], [3.07, 5.43, 9.85], [3.08, 4.35, 11.39], [-1.54, 3.27, 11.4], [4.61, 6.53, 12.93], [3.08, 5.44, 12.93], [3.08, 4.35, 14.47], [-1.54, 3.26, 14.47], [4.61, 6.53, 16.01], [3.08, 5.44, 16.01], [3.08, 4.35, 17.54], [-1.54, 3.26, 17.54], [4.61, 6.52, 19.09], [3.07, 5.43, 19.09], [3.08, 4.36, 20.66], [-1.54, 3.24, 20.63], [4.61, 6.52, 22.24], [3.07, 5.45, 22.21], [3.06, 4.34, 23.81], [-1.53, 3.37, 23.71], [0.75, 4.94, 45.04], [3.53, 6.9, 45.04], [-1.81, 4.98, 44.82], [1.5, 6.83, 44.7], [1.81, 8.92, 44.46], [-0.58, 7.23, 44.46], [4.49, 5.91, 43.03], [1.36, 3.7, 43.02], [1.36, 10.11, 42.87], [-1.56, 8.05, 42.87], [-1.1, 3.97, 42.98], [3.61, 3.84, 42.89], [-0.66, 9.87, 42.98], [-2.98, 6.63, 43.3], [1.89, 6.28, 42.86], [0.73, 1.38, 42.93], [1.93, 8.98, 41.34], [0.87, 11.53, 41.41], [-2.73, 8.99, 41.41], [-0.68, 7.13, 41.34], [-1.71, 11.36, 41.14], [-1.61, 4.69, 40.9], [1.41, 6.94, 40.95], [-4.81, 9.21, 41.14], [0.85, 5.0, 40.67], [1.88, 2.45, 40.65], [5.49, 5.01, 40.64], [3.43, 6.83, 40.66], [-1.7, 8.08, 39.09], [1.38, 10.25, 39.09], [1.38, 3.73, 39.09], [4.45, 5.9, 39.09], [-0.94, 10.27, 39.09], [-2.46, 5.89, 39.09], [-0.66, 3.35, 39.09], [3.42, 4.1, 39.1], [-4.29, 8.47, 39.09], [0.89, 7.69, 39.09], [1.88, 2.46, 37.49], [0.88, 4.99, 37.5], [3.43, 6.81, 37.49], [5.48, 5.0, 37.49], [-1.7, 4.82, 37.17], [-1.7, 11.34, 37.17], [-4.77, 9.17, 37.17], [1.38, 6.99, 37.17], [0.87, 11.52, 36.84], [1.88, 8.99, 36.84], [-0.67, 7.18, 36.84], [-2.72, 8.98, 36.84], [4.45, 5.9, 35.24], [1.38, 3.73, 35.24], [1.38, 10.25, 35.24], [-1.7, 8.08, 35.24], [-0.94, 3.74, 35.24], [3.7, 3.72, 35.24], [-0.66, 9.88, 35.24], [-2.73, 6.27, 35.24], [1.87, 6.29, 35.24], [0.89, 1.17, 35.24], [1.88, 8.99, 33.64], [0.88, 11.52, 33.64], [-2.72, 8.98, 33.64], [-0.67, 7.18, 33.64], [-1.7, 11.34, 33.32], [-1.7, 4.81, 33.31], [1.38, 6.99, 33.31], [-4.77, 9.17, 33.32], [0.87, 4.99, 32.99], [1.88, 2.47, 32.99], [5.48, 5.0, 32.99], [3.43, 6.8, 32.99], [-1.7, 8.08, 31.39], [1.38, 10.25, 31.39], [1.38, 3.73, 31.39], [4.45, 5.9, 31.39], [-0.94, 10.27, 31.39], [-2.46, 5.89, 31.39], [-0.66, 3.35, 31.39], [3.42, 4.1, 31.39], [-4.29, 8.47, 31.39], [0.89, 7.69, 31.39], [1.82, 2.43, 29.89], [0.83, 5.11, 29.95], [3.42, 6.85, 29.83], [5.43, 5.05, 29.74], [-1.5, 4.65, 29.51], [-1.83, 11.43, 29.44], [-4.85, 9.24, 29.37], [1.43, 6.95, 29.49], [0.82, 11.54, 29.14], [1.92, 9.03, 29.12], [-0.74, 7.17, 29.19], [-2.73, 9.09, 29.21], [4.49, 5.79, 27.38], [1.45, 3.44, 26.69], [1.3, 10.21, 27.67], [-1.63, 8.21, 27.77], [-1.01, 3.88, 27.35], [3.5, 3.75, 27.6], [-0.69, 9.95, 27.47], [-3.17, 6.98, 27.15], [1.97, 6.21, 27.57], [0.77, 1.3, 27.48], [2.03, 8.81, 26.24], [-0.46, 7.23, 26.42], [-1.98, 5.49, 25.72], [1.4, 6.89, 25.77], [0.24, 5.18, 25.03], [2.93, 5.32, 25.18]], "relaxed_positions_A": [[-1.54, 6.3, 7.04], [-3.08, 5.48, 6.8], [-3.08, 4.35, 8.27], [-1.54, 7.64, 8.31], [-1.54, 6.52, 9.88], [-3.08, 5.43, 9.85], [-3.08, 4.35, 11.39], [-1.54, 7.62, 11.4], [-1.54, 6.53, 12.93], [-3.08, 5.44, 12.93], [3.08, 8.7, 14.47], [-1.54, 7.61, 14.47], [-1.54, 6.53, 16.01], [-3.08, 5.44, 16.01], [3.08, 8.7, 17.54], [-1.54, 7.61, 17.54], [-1.53, 6.52, 19.08], [-3.08, 5.45, 19.07], [3.08, 8.68, 20.56], [-1.54, 7.6, 20.61], [-1.52, 6.49, 22.16], [-3.09, 5.47, 22.12], [3.06, 8.44, 23.3], [-1.56, 7.6, 23.68], [-1.54, 10.65, 7.04], [-3.08, 9.83, 6.8], [-3.08, 8.7, 8.27], [4.61, 3.29, 8.31], [-1.54, 10.87, 9.88], [-3.08, 9.79, 9.85], [-3.08, 8.7, 11.39], [4.61, 3.27, 11.4], [-1.54, 10.88, 12.93], [-3.08, 9.79, 12.93], [-3.08, 8.7, 14.47], [-1.54, 11.96, 14.47], [-1.54, 10.88, 16.01], [-3.08, 9.79, 16.01], [-3.08, 8.7, 17.54], [-1.54, 11.96, 17.54], [-1.54, 10.89, 19.1], [-3.08, 9.79, 19.08], [-3.08, 8.7, 20.61], [4.61, 3.27, 20.64], [-1.56, 10.93, 22.25], [-3.07, 9.81, 22.17], [-3.09, 8.49, 23.43], [4.6, 3.32, 23.74], [1.53, 1.95, 7.04], [-0.0, 1.13, 6.8], [-0.0, 0.0, 8.27], [1.54, 3.29, 8.31], [1.54, 2.17, 9.88], [-0.0, 1.08, 9.85], [-0.0, 0.0, 11.39], [1.54, 3.27, 11.4], [1.54, 2.18, 12.93], [0.0, 1.09, 12.93], [0.0, 13.05, 14.47], [1.54, 3.26, 14.47], [1.54, 2.18, 16.01], [0.0, 1.09, 16.01], [0.0, 13.05, 17.54], [1.54, 3.26, 17.54], [1.54, 2.19, 19.1], [0.0, 1.09, 19.09], [-0.01, 0.01, 20.63], [1.55, 3.25, 20.65], [1.56, 2.2, 22.26], [0.01, 1.12, 22.22], [-0.01, 12.83, 23.5], [1.59, 3.23, 23.75], [1.53, 6.3, 7.04], [-0.0, 5.48, 6.8], [-0.0, 4.35, 8.27], [1.54, 7.64, 8.31], [1.54, 6.52, 9.88], [-0.0, 5.43, 9.85], [-0.0, 4.35, 11.39], [1.54, 7.62, 11.4], [1.54, 6.53, 12.93], [0.0, 5.44, 12.93], [0.0, 4.35, 14.47], [1.54, 7.61, 14.47], [1.54, 6.53, 16.01], [0.0, 5.44, 16.01], [0.0, 4.35, 17.54], [1.54, 7.61, 17.54], [1.54, 6.51, 19.07], [-0.0, 5.43, 19.08], [0.0, 4.33, 20.62], [1.53, 7.61, 20.6], [1.53, 6.47, 22.13], [0.01, 5.42, 22.16], [0.1, 4.25, 23.67], [1.49, 7.65, 23.6], [1.53, 10.65, 7.04], [-0.0, 9.83, 6.8], [-0.0, 8.7, 8.27], [-4.62, 7.64, 8.31], [1.54, 10.87, 9.88], [-0.0, 9.79, 9.85], [-0.0, 8.7, 11.39], [-4.62, 7.62, 11.4], [1.54, 10.88, 12.93], [0.0, 9.79, 12.93], [0.0, 8.7, 14.47], [-4.61, 7.61, 14.47], [1.54, 10.88, 16.01], [0.0, 9.79, 16.01], [0.0, 8.7, 17.54], [-4.61, 7.61, 17.54], [-4.62, 6.54, 19.09], [-0.0, 9.8, 19.08], [-0.01, 8.7, 20.58], [-4.62, 7.62, 20.63], [1.53, 10.88, 22.2], [-0.02, 9.83, 22.15], [-0.05, 8.51, 23.39], [-4.6, 7.61, 23.71], [4.61, 6.3, 7.04], [3.07, 5.48, 6.8], [3.08, 4.35, 8.27], [-1.54, 3.29, 8.31], [4.61, 6.52, 9.88], [3.07, 5.43, 9.85], [3.08, 4.35, 11.39], [-1.54, 3.27, 11.4], [4.61, 6.53, 12.93], [3.08, 5.44, 12.93], [3.08, 4.35, 14.47], [-1.54, 3.26, 14.47], [4.61, 6.53, 16.01], [3.08, 5.44, 16.01], [3.08, 4.35, 17.54], [-1.54, 3.26, 17.54], [4.61, 6.52, 19.09], [3.07, 5.43, 19.1], [3.08, 4.36, 20.67], [-1.54, 3.25, 20.64], [4.61, 6.53, 22.25], [3.07, 5.45, 22.23], [3.06, 4.34, 23.83], [-1.54, 3.37, 23.73], [0.76, 4.93, 45.08], [3.53, 6.9, 45.09], [-1.8, 4.98, 44.87], [1.5, 6.82, 44.75], [1.82, 8.92, 44.51], [-0.58, 7.22, 44.51], [4.5, 5.91, 43.08], [1.37, 3.7, 43.07], [1.37, 10.11, 42.92], [-1.55, 8.04, 42.91], [-1.09, 3.96, 43.03], [3.62, 3.83, 42.94], [-0.65, 9.86, 43.03], [-2.97, 6.62, 43.35], [1.9, 6.27, 42.91], [0.74, 1.38, 42.98], [1.94, 8.98, 41.39], [0.87, 11.53, 41.46], [-2.72, 8.99, 41.45], [-0.67, 7.13, 41.39], [-1.71, 11.36, 41.18], [-1.61, 4.69, 40.95], [1.42, 6.94, 41.0], [-4.8, 9.21, 41.18], [0.86, 5.0, 40.71], [1.88, 2.45, 40.69], [5.5, 5.01, 40.69], [3.44, 6.82, 40.71], [-1.69, 8.08, 39.14], [1.38, 10.25, 39.14], [1.38, 3.72, 39.14], [4.46, 5.9, 39.14], [-0.93, 10.26, 39.14], [-2.45, 5.89, 39.14], [-0.66, 3.35, 39.14], [3.43, 4.1, 39.15], [-4.28, 8.46, 39.14], [0.89, 7.69, 39.14], [1.89, 2.46, 37.54], [0.89, 4.99, 37.54], [3.44, 6.8, 37.54], [5.48, 5.0, 37.54], [-1.69, 4.81, 37.22], [-1.69, 11.34, 37.22], [-4.77, 9.16, 37.22], [1.39, 6.99, 37.22], [0.88, 11.51, 36.89], [1.89, 8.99, 36.89], [-0.67, 7.18, 36.89], [-2.72, 8.98, 36.89], [4.46, 5.9, 35.29], [1.38, 3.73, 35.29], [1.38, 10.25, 35.29], [-1.69, 8.07, 35.29], [-0.93, 3.74, 35.29], [3.7, 3.71, 35.29], [-0.66, 9.88, 35.29], [-2.73, 6.27, 35.29], [1.87, 6.29, 35.29], [0.89, 1.16, 35.29], [1.89, 8.99, 33.69], [0.89, 11.52, 33.69], [-2.71, 8.98, 33.69], [-0.67, 7.17, 33.69], [-1.69, 11.34, 33.36], [-1.69, 4.81, 33.36], [1.38, 6.99, 33.36], [-4.77, 9.17, 33.36], [0.88, 4.99, 33.04], [1.89, 2.46, 33.04], [5.49, 5.0, 33.04], [3.44, 6.8, 33.04], [-1.69, 8.08, 31.44], [1.38, 10.25, 31.44], [1.38, 3.72, 31.44], [4.46, 5.9, 31.44], [-0.93, 10.26, 31.44], [-2.45, 5.89, 31.44], [-0.66, 3.35, 31.44], [3.43, 4.1, 31.44], [-4.28, 8.46, 31.44], [0.89, 7.69, 31.44], [1.82, 2.42, 29.94], [0.84, 5.1, 29.99], [3.44, 6.84, 29.84], [5.44, 5.03, 29.79], [-1.5, 4.66, 29.57], [-1.81, 11.41, 29.49], [-4.83, 9.23, 29.42], [1.42, 6.95, 29.53], [0.83, 11.52, 29.18], [1.94, 9.03, 29.15], [-0.73, 7.16, 29.23], [-2.71, 9.08, 29.25], [4.47, 5.8, 27.53], [1.46, 3.46, 26.8], [1.31, 10.21, 27.7], [-1.63, 8.21, 27.79], [-1.0, 3.89, 27.4], [3.5, 3.76, 27.67], [-0.67, 9.95, 27.5], [-3.15, 6.96, 27.2], [1.96, 6.2, 27.61], [0.77, 1.3, 27.53], [2.04, 8.8, 26.26], [-0.43, 7.23, 26.45], [-1.94, 5.46, 25.79], [1.42, 6.86, 25.79], [0.26, 5.17, 25.05], [2.94, 5.3, 25.21]], "largest_force_eV_per_A": 0.032}, "notes_on_the_results": {"warnings": ["Alone, the slab of SiC has states deep in its gap, as a face that isn't fully reconstructed does. Its bare levels, the dipole and the work may therefore be far from a real surface's, and so may the line-up where the crystals hardly bond.", "La₂Zr₂O₇'s bare levels, and so the dipole, are those of its partly filled plane, and may be far from a real surface's. So may the line-up, where the crystals hardly bond.", "The joined cell has rearranged, moving an atom of O in La₂Zr₂O₇ by 1.6 Å, and another search could end elsewhere."]}, "run_times": ["structure search with the learned potential PET-MAD and D3 (254 atoms): 1,049 s on 16 vCPUs (Intel Xeon).", "r²SCAN+rVV10 potentials and edges of a bulk crystal in our DFT code, 2 runs (2 to 22 atoms): 6 to 9 s each on 16 vCPUs (AMD EPYC, Intel Xeon).", "HSE06 band edges of a bulk crystal in our DFT code (2 atoms): 8 s on 16 vCPUs (Intel Xeon).", "HSE06 band edges of a bulk crystal in our DFT code (22 atoms): 13 s on 60 vCPUs (AMD EPYC).", "r²SCAN+rVV10 relaxation of a slab in our DFT code, 3 runs (110 to 254 atoms): 55 to 462 s each on 16 vCPUs (AMD EPYC, Intel Xeon).", "r²SCAN+rVV10 single point of a slab in our DFT code, 3 runs (110 to 254 atoms): 39 to 238 s each on 16 vCPUs (AMD EPYC)."]}